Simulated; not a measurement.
{"formula": "Mg2GeTe4", "space_group": "Pnma", "property": "orbital make-up of the electronic states", "method": {"name": "r²SCAN+rVV10, with Löwdin's projections of the states", "program": "our DFT code", "known_error": "In our tests on 61 crystals, our DFT code and VASP agreed within 0.05 eV on a centre and 1 point on a share nine times in ten, but another choice of orbitals often changes a share by 10 to 60% of itself, and typically moves a centre by 0.1 eV, or by 0.3 for an early metal's d and 0.7 for a metal's p."}, "notes": ["Our DFT code projects the states on free atoms' orbitals, made orthogonal by Löwdin's method, and our own script averages over energy, so counts and shares are approximate.", "A shell's centre is the mean energy of the middle 80% of its filled states, over all its element's atoms, and its marks are the means around their 10% and 90% points. Its count includes its share of the bonds, so a formally empty shell has one too.", "Energies are from the valence-band top, and states are counted down to −17 eV. A shell may have gaps between its marks, so its centre is a mean and needn't be a level. Weight in a distant band can pull a mark far out, and the centre too.", "The shares of the highest filled and the lowest empty state are means over any states that are degenerate with them. Those within 0.3 eV can differ, since a flatter band nearby can outweigh that state.", "The rest of the states lies in shells that aren't named, such as most elements' outer s, or in no orbital, as between the atoms. Most metals' empty p shells aren't projected on, so their neighbours' counts and shares take in part of that weight.", "These states are calculated without spin–orbit coupling, which would split Te 5p.", "The remaining notes are on the crystal's structure and ground state.", "Without spin–orbit coupling, a narrow gap in r²SCAN+rVV10 of a compound of Sb, Te, Hg or Tl can be too wide as well as too narrow.", "With spin–orbit coupling a gap in r²SCAN+rVV10 is usually too narrow, so it needn't be nearer the real one than the gap without."], "caution": "The crystal's structure or ground state is in some doubt; see the notes after the results.", "structure": {"cell": {"a": 14.565, "b": 8.472, "c": 6.865}, "sites": [["Mg", "4a", 0, 0, 0], ["Mg", "4c", 0.232, 0.25, 0.498], ["Ge", "4c", 0.413, 0.25, 0.9084], ["Te", "4c", 0.0746, 0.25, 0.7521], ["Te", "4c", 0.4077, 0.25, 0.282], ["Te", "8d", 0.1695, 0.512, 0.2431]], "relaxed_in": "r²SCAN+rVV10", "starting_structure": "a guess, made by putting other elements into another crystal's structure, and relaxing or resizing it with learned potentials"}, "values": {"filled_shells": {"Ge 4s": {"electrons_per_atom": 1.4, "centre_eV": -9.25, "lower_mark_eV": -12.3, "upper_mark_eV": -6.5}, "Ge 4p": {"electrons_per_atom": 2.4, "centre_eV": null, "lower_mark_eV": null, "upper_mark_eV": -1.9}, "Te 5s": {"electrons_per_atom": 1.8, "centre_eV": -10.62, "lower_mark_eV": -12.1, "upper_mark_eV": -6.9}, "Te 5p": {"electrons_per_atom": 4.8, "centre_eV": -2.07, "lower_mark_eV": -4.4, "upper_mark_eV": -0.5}}, "shares_within_0.3_eV_of_the_valence_band_top_percent": {"Te 5p": 96, "Ge 4p": 1, "the rest": 3}, "shares_within_0.3_eV_of_the_conduction_band_bottom_percent": {"Te 5p": 60, "Ge 4s": 25, "Ge 4p": 2, "Te 5s": 2, "the rest": 11}, "shares_of_the_highest_filled_state_percent": {"Te 5p": 99, "the rest": 1}, "shares_of_the_lowest_empty_state_percent": {"Te 5p": 61, "Ge 4s": 27, "Te 5s": 2, "Ge 4p": 1, "the rest": 10}}, "ground_state": {"method": "r²SCAN+rVV10", "program": "our DFT code", "energy_above_hull_meV_per_atom": 26, "magnetic_order": "none"}, "notes_on_the_results": {"notes": ["Part of Ge 4p lies far down, among the s bands, which pull its lower mark down to −10.8 eV, and can pull its centre too, which comes out at −4.69 eV, so neither is given as a value.", "The remaining notes are on the crystal's structure and ground state.", "The ground state's band edges weren't searched for again with spin–orbit coupling, so its gap with that may be too wide."]}, "run_times": {"this_property": ["Our DFT code, r²SCAN+rVV10 single point with density of states (28 atoms, 60 k-points, 224-point k-mesh for the density of states): 95 s on 16 vCPUs (AMD EPYC)."]}}